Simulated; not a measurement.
{"material": "amorphous Si₇₅Al₁₆Y₉ oxide", "family": "silicate, aluminate and oxynitride glasses", "design": {"Al": 16, "Mg": 0, "Sr": 0, "La": 0, "Y": 9, "Sc": 0, "Ta": 0, "Ti": 0, "nitrogen": 0}, "nominal_atomic_percent": {"Si": 26.09, "Al": 5.57, "Y": 3.13, "O": 65.22}, "method": "One small cell of this glass, which a learned potential quenched from the melt. r²SCAN in the DFT code relaxed the atoms without spin, in a cell whose volume the potential had set, and HSE06 was run on the result. A gap lies between a cell's highest filled and lowest empty levels at Γ, so tail and defect states count. The formation energy is from the elements' crystals and O₂ and N₂ molecules, with no correction. The quench is many orders of magnitude faster than any real melt's, and the glass has no hydrogen or pores, so a deposited film may be denser or lighter. This composition may crystallise or unmix when it is really melted.", "check_against_measurements": "None of these values has been checked against measurements.", "atoms_in_the_cell": {"Al": 4, "O": 51, "Si": 21, "Y": 2}, "shows_crystalline_order": false, "formation_energy_ev_per_atom": -2.974, "r2scan_gap_ev": 4.54, "hse06_gap_ev": 5.637, "relaxation": {"converged": true, "steps": 11, "energy_change_ev": -0.198, "largest_force_left_ev_per_angstrom": 0.026}, "structure_from_the_learned_potential": {"cubic_cell_side_angstrom": 10.452, "positions_angstrom": {"Al": [[10.012, 4.474, 1.989], [6.613, 8.16, 0.501], [5.257, 4.563, 8.318], [10.095, 8.066, 6.507]], "O": [[10.45, 7.123, 5.11], [9.179, 6.202, 8.654], [4.431, 5.466, 7.146], [8.082, 6.784, 6.396], [0.088, 5.829, 3.024], [5.006, 2.868, 8.06], [6.563, 5.271, 4.867], [0.66, 8.003, 7.836], [0.607, 2.23, 9.428], [5.315, 5.671, 2.615], [3.946, 7.82, 3.066], [0.54, 3.185, 1.444], [5.647, 3.278, 3.428], [1.341, 0.555, 5.649], [3.644, 1.753, 5.304], [2.009, 9.265, 9.673], [5.658, 0.693, 6.624], [5.145, 7.47, 0.765], [7.759, 2.547, 5.224], [8.189, 7.689, 0.205], [6.705, 9.836, 0.971], [3.908, 4.829, 4.675], [5.486, 1.692, 1.329], [1.335, 2.978, 4.702], [3.055, 5.914, 1.206], [9.255, 3.683, 3.43], [5.966, 0.68, 9.28], [9.563, 0.953, 4.104], [7.639, 1.681, 2.709], [9.52, 9.602, 6.03], [9.183, 5.289, 0.719], [10.075, 8.574, 2.794], [9.764, 1.763, 6.608], [2.537, 6.684, 9.232], [2.402, 4.045, 9.552], [1.736, 0.837, 0.958], [9.0, 4.278, 6.786], [6.9, 5.032, 8.153], [4.117, 10.135, 0.444], [4.706, 5.109, 9.85], [0.289, 7.356, 10.353], [2.032, 2.639, 7.223], [5.978, 7.853, 4.88], [3.009, 1.326, 9.215], [4.075, 9.62, 5.094], [3.435, 7.243, 5.558], [7.505, 2.169, 7.839], [1.859, 5.33, 6.339], [8.217, 7.061, 3.767], [5.619, 0.721, 3.891], [9.603, 0.979, 0.797]], "Si": [[2.675, 0.136, 10.291], [5.965, 1.613, 7.945], [9.322, 6.581, 10.251], [3.157, 5.421, 10.063], [4.362, 8.127, 4.617], [4.303, 6.717, 1.899], [5.316, 4.752, 3.924], [5.999, 1.858, 2.835], [8.612, 2.295, 3.869], [10.188, 0.534, 5.615], [7.17, 6.767, 4.971], [2.112, 2.029, 5.713], [2.07, 2.623, 8.821], [1.392, 7.823, 9.242], [8.463, 2.688, 6.689], [8.223, 5.56, 7.554], [9.863, 7.215, 3.577], [4.752, 0.604, 5.274], [5.547, 0.408, 0.346], [3.367, 5.679, 6.009], [0.471, 1.848, 0.576]], "Y": [[0.332, 4.739, 5.115], [8.809, 10.101, 2.079]]}}, "structure_relaxed_by_dft": {"cubic_cell_side_angstrom": 10.452, "positions_angstrom": {"Al": [[10.043, 4.525, 1.973], [6.569, 8.095, 0.545], [5.277, 4.553, 8.358], [0.047, 8.264, 6.396]], "O": [[10.419, 7.144, 5.12], [9.208, 6.237, 8.566], [4.462, 5.447, 7.157], [7.865, 6.669, 6.391], [0.105, 5.865, 3.036], [5.05, 2.85, 8.085], [6.466, 5.149, 4.822], [0.868, 8.116, 7.814], [0.646, 2.201, 9.429], [5.236, 5.635, 2.6], [3.797, 7.738, 3.116], [0.568, 3.229, 1.437], [5.426, 3.216, 3.424], [1.403, 0.602, 5.595], [3.716, 1.764, 5.308], [2.033, 9.25, 9.799], [5.673, 0.654, 6.636], [5.064, 7.495, 0.835], [7.759, 2.557, 5.215], [8.095, 7.6, 0.111], [6.715, 9.788, 0.971], [3.799, 4.896, 4.697], [5.517, 1.674, 1.313], [1.411, 3.03, 4.703], [2.985, 5.88, 1.206], [9.255, 3.747, 3.419], [6.008, 0.648, 9.278], [9.587, 1.041, 4.049], [7.611, 1.781, 2.706], [9.652, 9.668, 5.95], [9.241, 5.301, 0.658], [9.933, 8.564, 2.811], [9.813, 1.834, 6.544], [2.526, 6.653, 9.249], [2.448, 4.011, 9.546], [1.783, 0.893, 0.981], [8.987, 4.279, 6.776], [6.954, 4.934, 8.284], [4.147, 10.129, 0.462], [4.716, 5.139, 9.876], [0.232, 7.424, 10.298], [2.1, 2.646, 7.217], [5.895, 7.737, 4.803], [3.033, 1.284, 9.208], [4.076, 9.609, 5.073], [3.376, 7.285, 5.669], [7.537, 2.118, 7.815], [1.833, 5.373, 6.43], [8.176, 6.916, 3.791], [5.673, 0.69, 3.902], [9.64, 1.01, 0.815]], "Si": [[2.706, 0.149, 10.332], [5.987, 1.592, 7.944], [9.309, 6.58, 10.168], [3.16, 5.394, 10.071], [4.29, 8.082, 4.635], [4.205, 6.685, 1.926], [5.185, 4.714, 3.916], [5.966, 1.862, 2.84], [8.607, 2.371, 3.85], [10.251, 0.633, 5.542], [7.076, 6.64, 4.954], [2.182, 2.068, 5.701], [2.107, 2.594, 8.821], [1.438, 7.841, 9.285], [8.466, 2.701, 6.678], [8.175, 5.546, 7.549], [9.794, 7.198, 3.592], [4.787, 0.575, 5.277], [5.576, 0.387, 0.345], [3.343, 5.706, 6.085], [0.517, 1.884, 0.583]], "Y": [[0.354, 4.762, 5.154], [8.789, 10.174, 2.08]]}}, "run_times": ["a learned potential's quench at 7 K/ps in LAMMPS, 4 melts to a run, 4 runs (400 to 402 atoms): 2,913 to 4,844 s each on 4 vCPUs (AMD EPYC, Intel Xeon).", "a learned potential's quench of 6 small cells in LAMMPS (78 atoms): 166 s on 4 vCPUs (AMD EPYC).", "r²SCAN relaxation, 6 runs (78 to 83 atoms): 16 to 62 s each on 16 vCPUs (AMD EPYC, Intel Xeon).", "r²SCAN single point, 6 runs (78 to 83 atoms): 6 to 31 s each on 16 vCPUs (AMD EPYC, Intel Xeon).", "HSE06 single point, 6 runs (78 to 83 atoms): 12 to 67 s each on 16 vCPUs (AMD EPYC, Intel Xeon)."]}